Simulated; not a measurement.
{"material": "Cmce LaOS(111) on Pnma BaBr₂(001)", "family": "junctions of semiconductors and insulators", "design": {"substrate": "BaBr2", "film": "LaOS", "fit": 1}, "method": "One abrupt interface between two stoichiometric slabs in vacuum, at 0 K, with the film strained to the substrate. Indices are on the axes of each space group's standard setting. Each crystal was relaxed beforehand in r²SCAN+rVV10 in VASP. The learned potential PET-MAD ranked its faces and endings, and with D3 chose the arrangement, and but for magnetic metals and some other magnets set the film's thinning and inner displacements and each slab's far face, which DFT holds as they are. r²SCAN+rVV10 in our DFT code (PAW, 480 eV, dipole correction) relaxed up to 6 Å on each side of the interface, and the same atoms of each slab alone, for up to three pairs of endings. The values are those of the pair with the highest work of separation less the cost of its two cuts, which is the potential's less what the bare slabs gain in DFT. Band edges are those of the unstrained bulk crystals in HSE06, plus any spin–orbit shift from r²SCAN in VASP, lined up by the atoms' potentials in each slab's middle, and followed to the interface along any field there.", "check_against_measurements": {"summary": "The valence offsets were compared with published measurements on 103 pairs, whatever face was measured, and the conduction offsets on 40, many of them derived from measured gaps. They were 0.91 and 0.93 eV off (root mean square). Half of the valence offsets were within 0.38 eV, but 19 missed by over 1 eV, and the worst by 3.9 eV. Sorted afterwards, those with a face that is said to be made neutral by a partly filled plane, or with a warning of a field, did no better than predicting no change, and those with a gap of over 6 eV were about 1.2 eV off. The work and the dipole are unchecked. About a fifth of the library was added after this comparison: most of its magnets, ordered alloys and semimetals, every crystal of over 24 atoms, and those with Pr, Nd or a noble gas.", "properties": {"valence offset": {"bar": "missed, with a mean error in a change of 0.92 eV, against a bar of 0.35 and 1.76 for predicting no change", "least_change_taken_as_resolved": "0.95 eV"}, "conduction offset": {"bar": "missed, with a mean error in a change of 0.70 eV, against a bar of 0.35 and 1.42 for predicting no change", "least_change_taken_as_resolved": "0.95 eV"}}}, "known_limit": "Our DFT code often warns that a k-mesh, which is shifted off Γ, lacks the crystal's symmetry. For 107 bulk crystals with that warning, the HSE06 gaps were within 0.1 eV of VASP's. Its effect on the slabs is untested.", "warnings": ["Nothing tests how far the two crystals would react in time, or whether this interface could be grown. Other faces, endings or oxygen contents can give very different values."], "substrate": {"formula": "BaBr2", "space_group": "Pnma", "lattice_lengths_A": [8.241, 4.939, 9.924], "face": "(001)", "cells_in_the_ending": 1, "outer_planes_before_relaxing": "Br, Ba at 0.5 Å, Br at 1.0 Å, Br at 2.4 Å", "on_the_relaxed_bare_face": "each element's outermost atom lies at a depth of 0.0 Å for Br and 0.8 Å for Ba", "hse06_gap_eV": 5.19, "r2scan_rvv10_gap_without_spin_orbit_coupling_eV": 4.68, "spin_orbit_coupling_included": true, "bare_ionisation_energy_eV": 6.64, "bare_electron_affinity_eV": 1.44}, "film": {"formula": "LaOS", "space_group": "Cmce", "lattice_lengths_A": [13.189, 5.927, 5.923], "face": "(111)", "cells_in_the_ending": 1, "outer_planes_before_relaxing": "La₂, O₂S at 0.4 Å, S₂ at 1.4 Å, O₂S at 2.4 Å", "on_the_relaxed_bare_face": "each element's outermost atom lies at a depth of 0.0 Å for S, 0.7 Å for La and 0.9 Å for O", "note": "The lattice lengths are the unstrained crystal's, and the bare levels the strained film's.", "hse06_gap_eV": 2.51, "r2scan_rvv10_gap_without_spin_orbit_coupling_eV": 1.82, "spin_orbit_coupling_included": true, "bare_ionisation_energy_eV": 3.89, "bare_electron_affinity_eV": 1.38}, "fit": "2 cells of LaOS(111) on 3 of BaBr₂(001), with [11-2] along [1-10], in 122.1 Å² and 192 atoms; the film is strained by +2.8% and +2.4% in the plane and −1.8% along its normal", "values": {"valence_offset_eV": 2.06, "conduction_offset_eV": -0.62, "work_of_separation_J_per_m2": 0.53, "shortest_distance_across_A": 2.62, "interface_dipole_eV": -0.69, "alignment": "straddling (type I), with the lower conduction edge in LaOS and the higher valence edge in LaOS"}, "standard_errors": {}, "definitions": {"valence_offset_eV": "The film's valence edge less the substrate's.", "conduction_offset_eV": "The film's conduction edge less the substrate's.", "work_of_separation_J_per_m2": "The energy to part the interface into two relaxed slabs, with the film still strained.", "shortest_distance_across_A": "The shortest distance between an atom of the substrate and one of the film.", "interface_dipole_eV": "How far joining raises the film's levels against the substrate's, from where a common vacuum level puts them."}, "search": ["the learned potential PET-MAD, with D3's dispersion, relaxed 32 placings, and has a work of separation of 0.54 J/m² for this one", "BaBr₂ ends, before relaxing and in one cell of its face, in Br, Ba at 0.5 Å, Br at 1.0 Å, Br at 2.4 Å", "LaOS ends, before relaxing and in one cell of its face, in La₂, O₂S at 0.4 Å, S₂ at 1.4 Å, O₂S at 2.4 Å"], "other_endings": [], "bonding": "shortest distance across 2.62 Å (O–Ba, the film's atom first); contacts within 1.17 times their covalent radii and 0.7 Å of both atoms' shortest: O–Ba 0.8 per nm² at 2.62 Å, La–Br 4.1 per nm² at 2.96–3.37 Å, S–Ba 2.5 per nm² at 3.13–3.37 Å, La–Ba 0.8 per nm² at 3.78 Å", "structure": {"cell_A": [[4.939, 8.241, 0.0], [-9.878, 8.241, 0.0], [0.0, 0.0, 53.76]], "symbols": "Br Ba Br Br Ba Br Br Ba Br Br Ba Br Br Ba Br Br Ba Br Br Ba Br Br Ba Br Br Ba Br Br Ba Br Br Ba Br Br Ba Br Br Ba Br Br Ba Br Br Ba Br Br Ba Br Br Ba Br Br Ba Br Br Ba Br Br Ba Br Br Ba Br Br Ba Br Br Ba Br Br Ba Br La La O S O S S O S O La La La La O S O S S O S O La La La La O S O S S O S O La La La La O S O S S O S O La La La La O S O S S O S O La La La La O S O S S O S O La La La La O S O S S O S O La La La La O S O S S O S O La La La La O S O S S O S O La La La La O S O S S O S O La La", "substrate_atoms": 72, "positions_from_the_learned_potential_A": [[-1.24, 8.11, 7.3], [-3.71, 14.46, 8.06], [-3.71, 11.19, 8.08], [-6.18, 5.21, 9.76], [-1.25, 10.24, 10.04], [-8.65, 8.0, 10.74], [-3.7, 12.13, 12.29], [-6.17, 6.17, 12.8], [-1.23, 9.43, 13.29], [-3.7, 15.3, 14.67], [-3.7, 10.31, 15.16], [-1.23, 12.59, 15.67], [-1.23, 8.47, 17.25], [-3.7, 14.43, 17.76], [-3.7, 11.18, 18.25], [-6.17, 5.31, 19.63], [-1.23, 10.29, 20.12], [-8.64, 8.01, 20.63], [-3.78, 12.18, 22.23], [-5.98, 6.04, 22.72], [-1.14, 9.44, 23.2], [-3.52, 15.1, 24.89], [-3.73, 10.25, 24.88], [-1.03, 12.22, 25.28], [-6.18, 8.11, 7.3], [1.23, 6.22, 8.06], [1.23, 2.95, 8.08], [-6.18, 13.45, 9.76], [-6.19, 10.24, 10.04], [1.23, 8.0, 10.74], [1.23, 3.89, 12.29], [-6.17, 14.41, 12.8], [-6.17, 9.43, 13.29], [1.23, 7.06, 14.67], [1.23, 2.07, 15.16], [-6.17, 12.59, 15.67], [-6.17, 8.47, 17.25], [1.23, 6.19, 17.76], [1.23, 2.94, 18.25], [-6.17, 13.55, 19.63], [-6.17, 10.29, 20.12], [1.23, 8.01, 20.63], [1.27, 3.9, 22.05], [3.66, 6.13, 22.86], [-6.07, 9.21, 23.1], [1.21, 7.41, 25.18], [-8.68, 10.08, 24.47], [-6.47, 12.2, 25.55], [3.7, 8.11, 7.3], [-3.71, 6.22, 8.06], [1.23, 11.19, 8.08], [-1.24, 5.21, 9.76], [-1.25, 2.0, 10.04], [-3.71, 8.0, 10.74], [-3.7, 3.89, 12.29], [-1.23, 6.17, 12.8], [-1.23, 1.19, 13.29], [-3.7, 7.06, 14.67], [1.23, 10.31, 15.16], [-1.23, 4.35, 15.67], [3.7, 8.47, 17.25], [-3.7, 6.19, 17.76], [1.23, 11.18, 18.25], [-1.23, 5.31, 19.63], [-1.23, 2.05, 20.12], [-3.7, 8.01, 20.63], [-3.51, 3.93, 22.25], [-1.22, 6.3, 22.73], [3.44, 9.32, 23.25], [-3.64, 6.98, 24.78], [1.8, 10.57, 25.96], [-0.68, 4.34, 25.45], [-4.93, 12.99, 45.76], [-3.68, 8.67, 45.74], [3.33, 6.4, 45.52], [-8.43, 7.33, 46.46], [-5.09, 10.59, 45.56], [0.85, 2.29, 44.67], [0.25, 4.32, 44.65], [-5.69, 12.67, 43.64], [-8.39, 7.33, 44.36], [-4.5, 8.5, 43.6], [-6.11, 10.31, 43.47], [2.51, 6.12, 43.37], [-2.72, 9.07, 42.11], [-3.92, 13.16, 42.09], [-4.42, 10.81, 41.81], [1.41, 3.56, 41.8], [-5.59, 14.91, 41.75], [0.82, 6.78, 40.81], [-7.2, 8.8, 40.81], [-3.21, 8.93, 39.84], [2.08, 3.77, 39.82], [-4.42, 13.01, 39.8], [3.75, 6.53, 39.46], [-4.89, 10.65, 39.47], [-0.24, 5.3, 38.24], [-8.89, 9.43, 38.23], [-1.95, 7.07, 37.9], [-5.98, 8.06, 37.88], [-3.16, 11.15, 37.86], [-6.58, 11.28, 36.89], [2.69, 5.05, 36.89], [-0.73, 5.18, 35.92], [-5.32, 8.27, 35.9], [0.53, 1.02, 35.88], [-3.65, 11.03, 35.54], [-4.88, 15.14, 35.55], [-7.64, 9.8, 34.32], [1.0, 5.69, 34.31], [0.53, 3.32, 33.98], [-5.97, 12.56, 33.96], [-8.08, 7.4, 33.94], [-4.1, 7.53, 32.97], [-4.7, 9.55, 32.97], [-8.19, 9.65, 32.03], [-5.28, 12.75, 31.98], [0.53, 5.52, 31.98], [-8.58, 7.26, 31.67], [0.05, 3.17, 31.67], [2.23, 6.03, 30.37], [-6.39, 10.17, 30.36], [-6.82, 7.82, 30.19], [-3.19, 9.07, 29.69], [1.83, 3.65, 30.15], [-4.23, 12.11, 29.11], [-4.81, 14.15, 29.1], [1.21, 5.73, 28.34], [-2.96, 8.94, 27.62], [-7.24, 9.86, 28.23], [1.14, 3.43, 27.98], [-7.63, 7.59, 27.99], [-2.46, 4.75, 45.76], [3.73, 8.67, 45.74], [-4.08, 6.4, 45.52], [-1.03, 7.33, 46.46], [-2.62, 2.35, 45.56], [-1.62, 10.53, 44.67], [-2.22, 12.56, 44.65], [-3.22, 4.43, 43.64], [-0.98, 7.33, 44.36], [2.91, 8.5, 43.6], [1.3, 10.31, 43.47], [-4.89, 6.12, 43.37], [-0.25, 0.83, 42.11], [-1.45, 4.92, 42.09], [-1.95, 2.57, 41.81], [-1.06, 11.8, 41.8], [-3.13, 6.66, 41.75], [-6.59, 6.78, 40.81], [0.21, 8.8, 40.81], [-0.75, 0.69, 39.84], [-0.39, 12.01, 39.82], [-1.95, 4.77, 39.8], [-3.66, 6.53, 39.46], [-2.42, 2.4, 39.47], [-2.71, 13.55, 38.24], [-1.48, 9.43, 38.23], [-4.42, 15.31, 37.9], [1.43, 8.06, 37.88], [-0.69, 2.91, 37.86], [0.83, 11.28, 36.89], [-4.71, 5.05, 36.89], [-3.2, 13.43, 35.92], [2.09, 8.27, 35.9], [-1.94, 9.26, 35.88], [-1.18, 2.79, 35.54], [-2.41, 6.9, 35.55], [-0.23, 9.8, 34.32], [-6.41, 5.69, 34.31], [-1.94, 11.56, 33.98], [-3.5, 4.32, 33.96], [-0.67, 7.4, 33.94], [3.31, 7.53, 32.97], [2.7, 9.55, 32.97], [-0.74, 9.66, 32.04], [-2.81, 4.52, 31.98], [-1.94, 13.75, 32.0], [-1.18, 7.28, 31.65], [-2.44, 11.4, 31.71], [-5.18, 6.04, 30.35], [1.02, 10.18, 30.37], [0.57, 7.84, 30.12], [-0.52, 0.84, 29.37], [-0.63, 11.87, 30.19], [-1.69, 3.77, 29.08], [-2.32, 5.8, 29.05], [-6.27, 5.72, 28.35], [-0.48, 0.86, 27.27], [0.3, 9.96, 28.08], [-1.52, 11.64, 28.13], [-0.17, 7.5, 27.92]], "relaxed_positions_A": [[-1.24, 8.11, 7.3], [-3.71, 14.46, 8.06], [-3.71, 11.19, 8.08], [-6.18, 5.21, 9.76], [-1.25, 10.24, 10.04], [-8.65, 8.0, 10.74], [-3.7, 12.13, 12.29], [-6.17, 6.17, 12.8], [-1.23, 9.43, 13.29], [-3.7, 15.3, 14.67], [-3.7, 10.31, 15.16], [-1.23, 12.59, 15.67], [-1.23, 8.47, 17.25], [-3.7, 14.43, 17.76], [-3.7, 11.18, 18.25], [-6.17, 5.31, 19.63], [-1.23, 10.29, 20.12], [-8.64, 8.01, 20.63], [-3.77, 12.17, 22.2], [-5.97, 6.04, 22.71], [-1.16, 9.41, 23.17], [-3.52, 15.08, 24.87], [-3.71, 10.24, 24.87], [-1.02, 12.2, 25.23], [-6.18, 8.11, 7.3], [1.23, 6.22, 8.06], [1.23, 2.95, 8.08], [-6.18, 13.45, 9.76], [-6.19, 10.24, 10.04], [1.23, 8.0, 10.74], [1.23, 3.89, 12.29], [-6.17, 14.41, 12.8], [-6.17, 9.43, 13.29], [1.23, 7.06, 14.67], [1.23, 2.07, 15.16], [-6.17, 12.59, 15.67], [-6.17, 8.47, 17.25], [1.23, 6.19, 17.76], [1.23, 2.94, 18.25], [-6.17, 13.55, 19.63], [-6.17, 10.29, 20.12], [1.23, 8.01, 20.63], [1.27, 3.88, 22.06], [3.65, 6.12, 22.89], [-6.08, 9.22, 23.11], [1.21, 7.39, 25.12], [-8.66, 10.08, 24.54], [-6.44, 12.22, 25.54], [3.7, 8.11, 7.3], [-3.71, 6.22, 8.06], [1.23, 11.19, 8.08], [-1.24, 5.21, 9.76], [-1.25, 2.0, 10.04], [-3.71, 8.0, 10.74], [-3.7, 3.89, 12.29], [-1.23, 6.17, 12.8], [-1.23, 1.19, 13.29], [-3.7, 7.06, 14.67], [1.23, 10.31, 15.16], [-1.23, 4.35, 15.67], [3.7, 8.47, 17.25], [-3.7, 6.19, 17.76], [1.23, 11.18, 18.25], [-1.23, 5.31, 19.63], [-1.23, 2.05, 20.12], [-3.7, 8.01, 20.63], [-3.53, 3.91, 22.19], [-1.2, 6.27, 22.73], [3.49, 9.33, 23.25], [-3.62, 6.95, 24.76], [1.82, 10.56, 26.0], [-0.68, 4.34, 25.44], [-4.94, 12.98, 45.78], [-3.69, 8.66, 45.76], [3.32, 6.4, 45.54], [-8.44, 7.33, 46.48], [-5.1, 10.59, 45.58], [0.84, 2.28, 44.69], [0.24, 4.31, 44.67], [-5.7, 12.67, 43.66], [-8.4, 7.33, 44.38], [-4.51, 8.49, 43.62], [-6.12, 10.31, 43.49], [2.5, 6.11, 43.39], [-2.73, 9.07, 42.13], [-3.93, 13.16, 42.11], [-4.43, 10.81, 41.83], [1.4, 3.56, 41.82], [-5.61, 14.9, 41.77], [0.81, 6.78, 40.83], [-7.21, 8.8, 40.83], [-3.23, 8.93, 39.86], [2.07, 3.77, 39.84], [-4.43, 13.01, 39.82], [3.74, 6.53, 39.48], [-4.9, 10.64, 39.49], [-0.25, 5.3, 38.26], [-8.9, 9.43, 38.25], [-1.96, 7.06, 37.92], [-5.99, 8.06, 37.9], [-3.17, 11.14, 37.88], [-6.59, 11.27, 36.91], [2.68, 5.05, 36.91], [-0.74, 5.18, 35.94], [-5.33, 8.26, 35.92], [0.52, 1.02, 35.9], [-3.66, 11.02, 35.56], [-4.89, 15.14, 35.57], [-7.65, 9.8, 34.34], [0.99, 5.68, 34.33], [0.52, 3.32, 34.0], [-5.98, 12.56, 33.98], [-8.09, 7.4, 33.96], [-4.11, 7.53, 32.99], [-4.71, 9.55, 32.99], [-8.19, 9.66, 32.04], [-5.3, 12.74, 32.0], [0.52, 5.52, 31.99], [-8.58, 7.25, 31.68], [0.04, 3.17, 31.67], [2.21, 6.03, 30.36], [-6.42, 10.17, 30.36], [-6.83, 7.82, 30.17], [-3.21, 9.04, 29.7], [1.81, 3.66, 30.13], [-4.23, 12.1, 29.12], [-4.81, 14.13, 29.12], [1.22, 5.75, 28.32], [-2.95, 8.94, 27.61], [-7.25, 9.86, 28.18], [1.14, 3.46, 27.95], [-7.64, 7.59, 27.97], [-2.47, 4.74, 45.78], [3.72, 8.66, 45.76], [-4.09, 6.4, 45.54], [-1.04, 7.33, 46.48], [-2.63, 2.35, 45.58], [-1.63, 10.52, 44.69], [-2.23, 12.55, 44.67], [-3.23, 4.43, 43.66], [-0.99, 7.33, 44.38], [2.9, 8.49, 43.62], [1.29, 10.31, 43.49], [-4.9, 6.11, 43.39], [-0.26, 0.83, 42.13], [-1.46, 4.92, 42.11], [-1.96, 2.57, 41.83], [-1.07, 11.8, 41.82], [-3.14, 6.66, 41.77], [-6.6, 6.78, 40.83], [0.2, 8.8, 40.83], [-0.76, 0.69, 39.86], [-0.4, 12.01, 39.84], [-1.96, 4.77, 39.82], [-3.67, 6.53, 39.48], [-2.43, 2.4, 39.49], [-2.72, 13.54, 38.26], [-1.49, 9.43, 38.25], [-4.43, 15.31, 37.92], [1.42, 8.06, 37.9], [-0.7, 2.9, 37.88], [0.82, 11.27, 36.91], [-4.73, 5.05, 36.91], [-3.21, 13.42, 35.94], [2.08, 8.26, 35.92], [-1.95, 9.26, 35.9], [-1.19, 2.78, 35.56], [-2.42, 6.9, 35.57], [-0.24, 9.8, 34.34], [-6.42, 5.68, 34.33], [-1.95, 11.56, 34.0], [-3.51, 4.32, 33.98], [-0.69, 7.4, 33.96], [3.3, 7.53, 32.99], [2.69, 9.55, 32.99], [-0.74, 9.66, 32.05], [-2.83, 4.52, 32.0], [-1.95, 13.76, 32.0], [-1.19, 7.27, 31.67], [-2.45, 11.41, 31.72], [-5.2, 6.04, 30.35], [0.99, 10.18, 30.38], [0.56, 7.85, 30.11], [-0.55, 0.81, 29.38], [-0.65, 11.87, 30.18], [-1.69, 3.76, 29.08], [-2.31, 5.78, 29.05], [-6.26, 5.72, 28.33], [-0.49, 0.83, 27.28], [0.31, 9.96, 28.06], [-1.51, 11.65, 28.1], [-0.17, 7.53, 27.91]], "largest_force_eV_per_A": 0.071}, "notes_on_the_results": {"warnings": ["In the slab of LaOS, the elements' potentials have shifted from the bulk's by amounts that differ by 0.26 eV, and their mean places its edges."]}, "run_times": ["structure search with the learned potential PET-MAD and D3 (192 atoms): 539 s on 16 vCPUs (AMD EPYC).", "r²SCAN+rVV10 potentials and edges of a bulk crystal in our DFT code, 2 runs (12 atoms): 6 to 8 s each on 16 vCPUs (AMD EPYC).", "HSE06 band edges of a bulk crystal in our DFT code, 2 runs (12 atoms): 11 to 12 s each on 16 vCPUs (AMD EPYC, Intel Xeon).", "r²SCAN+rVV10 relaxation of a slab in our DFT code, 3 runs (72 to 192 atoms): 36 to 543 s each on 16 vCPUs (Intel Xeon).", "r²SCAN+rVV10 single point of a slab in our DFT code, 3 runs (72 to 192 atoms): 29 to 148 s each on 16 vCPUs (Intel Xeon)."]}